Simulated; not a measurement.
{"series": "Adsorption of CoCp(CO)2 on layered materials", "what_changes": "the material", "about": "These values are gathered from the members' own records, and the series may have further members that aren't given here. A pair of members is compared in the methods that have both. The methods disagree on it if two put it in opposite orders, each by more than any stated margin, and it's otherwise too close to tell if one is within that margin. Signs are counted likewise. A percentage is null where the mean size is within the margin. Agreement between methods doesn't show that they're right.", "quantities": [{"quantity": "adsorption energy, in eV", "methods_and_checks": ["Plane-wave PAW DFT, with one adsorbate in a periodic slab's cell. A learned potential proposed the poses, r²SCAN+rVV10 relaxed the best, and the other functionals took its lowest structure, which they relaxed again on metals and left as it was elsewhere, so another form may be lower in them. Each value is for the lowest structure found in which the adsorbate stays whole, counted from the clean slab and the free adsorbate, and is negative for binding. A member that reacted in every start, or in effect in its lowest structure, is missing. Reactions weren't searched for and no barrier was calculated, so a member with no remark on a lower product may be only metastable too. Members can also differ in their cell, as each one's coverage shows, and unlike surfaces in their slab's thickness and in how fully they're ended."], "members": [{"member": "a free sheet of graphene", "note": "0.8 per nm²; no bond to the surface; its class is unchecked against measurements", "r²SCAN+rVV10": -0.53, "rev-vdW-DF2": -0.49, "RPBE-D3": -0.49}, {"member": "a free monolayer of h-BN", "note": "0.7 per nm²; no bond to the surface; its class is unchecked against measurements", "r²SCAN+rVV10": -0.52, "rev-vdW-DF2": -0.46, "RPBE-D3": -0.47, "HSE06-D3": -0.53, "ωB97M-V": -0.58}, {"member": "a free monolayer of MoS₂", "note": "0.7 per nm²; no bond to the surface; its class is unchecked against measurements", "r²SCAN+rVV10": -0.53, "rev-vdW-DF2": -0.49, "RPBE-D3": -0.56, "HSE06-D3": -0.72, "ωB97M-V": -0.61}, {"member": "a free monolayer of WS₂", "note": "0.7 per nm²; no bond to the surface; its class is unchecked against measurements", "r²SCAN+rVV10": -0.53, "rev-vdW-DF2": -0.48, "RPBE-D3": -0.58, "HSE06-D3": -0.75, "ωB97M-V": -0.61}, {"member": "a free monolayer of WSe₂", "note": "0.7 per nm²; no bond to the surface; its class is unchecked against measurements", "r²SCAN+rVV10": -0.52, "rev-vdW-DF2": -0.45, "RPBE-D3": -0.59, "HSE06-D3": -0.76, "ωB97M-V": -0.6}], "agreement": {"margin": 0.05, "all methods": {"on_each_member's_sign": {"agree": 5, "disagree": 0}, "on_each_pair's_order": {"agree": 0, "disagree": 0, "too_close_to_tell": 10}}, "rev-vdW-DF2 against r²SCAN+rVV10": {"on_each_member's_sign": {"agree": 5, "disagree": 0}, "on_each_pair's_order": {"agree": 0, "disagree": 0, "too_close_to_tell": 10}, "mean_difference": 0.052, "mean_absolute_difference_as_percent_of_the_mean_size": 9.9, "mean_absolute_difference_in_changes_between_members_as_percent_of_their_mean_size": null}, "RPBE-D3 against r²SCAN+rVV10": {"on_each_member's_sign": {"agree": 5, "disagree": 0}, "on_each_pair's_order": {"agree": 0, "disagree": 0, "too_close_to_tell": 10}, "mean_difference": -0.012, "mean_absolute_difference_as_percent_of_the_mean_size": 9.1, "mean_absolute_difference_in_changes_between_members_as_percent_of_their_mean_size": null}, "HSE06-D3 against r²SCAN+rVV10": {"on_each_member's_sign": {"agree": 4, "disagree": 0}, "on_each_pair's_order": {"agree": 0, "disagree": 0, "too_close_to_tell": 6}, "mean_difference": -0.165, "mean_absolute_difference_as_percent_of_the_mean_size": 31.4, "mean_absolute_difference_in_changes_between_members_as_percent_of_their_mean_size": null}, "ωB97M-V against r²SCAN+rVV10": {"on_each_member's_sign": {"agree": 4, "disagree": 0}, "on_each_pair's_order": {"agree": 0, "disagree": 0, "too_close_to_tell": 6}, "mean_difference": -0.075, "mean_absolute_difference_as_percent_of_the_mean_size": 14.3, "mean_absolute_difference_in_changes_between_members_as_percent_of_their_mean_size": null}}}]}